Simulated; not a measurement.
{"property": "ideal shear strength", "host": "TaAl3", "host_structure": "D0₂₂", "load": "shear on (1 1 0) along [1 -1 0]", "series": ["Ideal strengths of D0₂₂ TaAl3", "The ideal strength of D0₂₂ crystals in shear on (1 1 0) along [1 -1 0]"], "definition": "The crystal's (1 1 0) planes, whose normal is z, are sheared evenly towards [1 -1 0], which is x, with its atoms and the other five stresses relaxed. The ideal strength is the first peak of the true stress against the engineering strain, along a path that keeps the cell's periodicity and the symmetry that the load leaves. It is an upper bound for a crystal with no defects, and real ones usually fail far below it.", "method": "r²SCAN, PBEsol and RPBE each relaxed the crystal and followed its own path, in VASP 6.6.1 (a patched build), in a cell of 4 atoms with 3,087 k-points and Methfessel–Paxton smearing of 0.2 eV. All values are from plane waves to 600 eV and the PAW datasets Ta_sv_GW and Al. Stresses were corrected for the basis's Pulay stress. An optimiser of ours relaxed whatever the load's symmetry leaves free, until what was left should change the stress by about 1% or 0.02 GPa, though a point, even the peak, can be some 6% high where the crystal is about to give way. The highest point was then nudged, within that symmetry, and relaxed again more tightly. A fall of under 2% or 0.12 GPa isn't counted as a peak. The peak is the highest calculated point, so its strain can be off by half a step, and its stress can be about 2% low. The runs had no spin, and at the highest stress a start from parallel moments found no lower state. r²SCAN's path was tested near its highest stress, and further back if it was unstable there. The test took the phonons by finite displacements (Phonopy), at the 8 wavevectors of a supercell of 32 atoms with 128 k-points, and long waves in every direction from the elastic constants under that stress. It misses instabilities at other wavevectors, and any that has healed by that strain. Wavevectors are in the conventional cell's reciprocal vectors. There is no spin–orbit coupling, zero-point motion or temperature.", "known_errors": "On the cases calculated so far, the main method missed its check against published measurements, most of them taken from abstracts or at second hand: a crystal's lowest limit in shear differed from the stress at an indenter's first pop-in by 38% (1.9 GPa) at the median of 22 crystals, and was the higher in 12, and the order was right in 83% of the pairs whose measurements differ by over 30%. In a sample of cases, a finer k-mesh with less smearing moved most peaks by under 1%, but several metals' by up to 7%. Where a curve pauses, the mesh can also decide whether that pause counts as the first peak, and so change the value severalfold. Single points in a second code, our DFT code, on the same structures gave most peak stresses within 2%, and all over 1 GPa within 6%. A metal's first slope is less certain than its peak. ", "peak_stress_GPa": {"r2SCAN": 11.6, "PBEsol": 10.3, "RPBE": 9.62}, "agreement": "The methods span 1.98 GPa, or 19% of their mean size.", "strain_at_the_peak_percent": {"r2SCAN": 18.8, "PBEsol": 17.5, "RPBE": 17.5}, "how_the_path_ends": {"r2SCAN, PBEsol and RPBE": "The stress passes through a smooth peak."}, "earlier_instability": "In r²SCAN the path becomes unstable at about 16.4% strain and 11.1 GPa, which is 96% of its highest stress, by a soft phonon at q = (0.5, -0.5, 0). Beyond that the crystal would leave this path. It may fail there, or turn into a less symmetric form that carries more, which wasn't followed.", "peak_stress_over_modulus_under_this_load_r2SCAN": 0.138, "unstrained_crystal": {"space_group": "I4/mmm (139)", "conventional_cell_to_which_the_indices_refer": {"r2SCAN": {"a_ang": 3.833, "c_ang": 8.496}, "PBEsol": {"a_ang": 3.83, "c_ang": 8.503}, "RPBE": {"a_ang": 3.882, "c_ang": 8.61}}, "modulus_under_this_load_from_the_elastic_constants_r2SCAN_GPa": 84, "the_same_from_a_parabola_through_the_path's_first_three_points_r2SCAN_GPa": 84, "structure_r2SCAN": {"cell_ang": [[-2.71, -4.248, 0.0], [2.71, -4.248, 0.0], [0.0, 4.248, 2.71]], "atoms_ang": ["Ta 0.000 0.000 0.000", "Al 0.000 -4.248 0.000", "Al -1.355 -2.124 1.355", "Al 1.355 -2.124 1.355"]}}, "path_r2SCAN": {"columns": ["strain_percent", "stress_GPa", "energy_meV_per_atom", "volume_change_percent", "strain_along_z_percent", "the_Ta–Al_bond_that_stretches_most_ang"], "rows": ["0.0 | 0.0 | 0.0 | 0.0 | 0.0 | 2.861", "1.4 | 1.17 | 0.8 | 0.0 | 0.0 | 2.871", "3.5 | 2.93 | 5.0 | 0.0 | 0.0 | 2.886", "7.0 | 5.8 | 20.0 | 0.1 | -0.1 | 2.914", "10.5 | 8.36 | 44.4 | 0.3 | -0.1 | 2.946", "14.0 | 10.3 | 76.7 | 0.5 | -0.2 | 2.978", "17.5 | 11.4 | 114.5 | 0.8 | -0.4 | 3.009", "18.8 | 11.6 | 129.6 | 0.9 | -0.5 | 3.021", "21.0 | 11.3 | 154.3 | 1.2 | -0.7 | 3.041", "24.5 | 9.22 | 190.3 | 1.5 | -1.4 | 3.073"]}, "tests_of_stability_r2SCAN": {"columns": ["strain_percent", "lowest_phonon", "stiffness_of_the_softest_long_wave_GPa"], "rows": ["10.5 | 2.66 THz at q = (0, 0, 1) | 64.7", "14.0 | 1.92 THz at q = (0.5, -0.5, 0) | 44.8", "17.5 | 1.32i THz at q = (0.5, -0.5, 0) | 19.0"]}, "path_PBEsol_strain_percent_and_stress_GPa": "0.0 0.0; 1.4 1.1; 3.5 2.76; 7.0 5.42; 10.5 7.75; 14.0 9.45; 17.5 10.3; 19.2 10.2; 21.0 9.75", "path_RPBE_strain_percent_and_stress_GPa": "0.0 0.0; 1.4 1.04; 3.5 2.59; 7.0 5.08; 10.5 7.23; 14.0 8.82; 17.5 9.62; 19.2 9.56; 21.0 9.09", "at_the_highest_stress_r2SCAN": {"space_group": "C2/m (12)", "stresses_xx_yy_zz_yz_xz_xy_GPa_tension_positive": [0.0, 0.0, 0.0, 0.0, 11.6, 0.0], "bonds_in_the_cell_with_their_lengths_unstrained_and_here_ang": ["4 Ta–Al: 2.86 to 3.02", "4 Al–Al: 2.86 to 3.00", "2 Ta–Al: 2.71 to 2.74", "2 Al–Al: 2.71 to 2.74", "2 Ta–Al: 2.71 to 2.70", "2 Al–Al: 2.71 to 2.70", "4 Al–Al: 2.86 to 2.78", "4 Ta–Al: 2.86 to 2.76"], "structure": {"cell_ang": [[-2.701, -4.324, 0.0], [2.701, -4.324, 0.0], [0.51, 4.324, 2.697]], "atoms_ang": ["Ta 0.000 0.000 0.000", "Al 0.000 -4.324 0.000", "Al -1.095 -2.149 1.348", "Al 1.606 -2.175 1.348"]}}, "run_times": ["r²SCAN relaxation of the crystal, in VASP (4 atoms): 631 s on 16 vCPUs (AMD EPYC).", "r²SCAN relaxations along the path, in VASP, 3 runs (4 atoms): 660 to 1,687 s each on 16 vCPUs (AMD EPYC, Intel Xeon).", "r²SCAN single point at the peak, and a trial of moments, in VASP (4 atoms): 848 s on 16 vCPUs (Intel Xeon).", "r²SCAN phonons and stiffness of the unstrained crystal, in VASP (32 atoms): 1,838 s on 32 vCPUs (Intel Xeon).", "r²SCAN phonons and stiffness of the strained crystal, in VASP, 3 runs (32 atoms): 4,753 to 6,885 s each on 32 vCPUs (AMD EPYC, Intel Xeon).", "PBEsol relaxation of the crystal, in VASP (4 atoms): 64 s on 16 vCPUs (AMD EPYC).", "PBEsol relaxations along the path, in VASP (4 atoms): 1,093 s on 16 vCPUs (AMD EPYC).", "RPBE relaxation of the crystal, in VASP (4 atoms): 93 s on 16 vCPUs (AMD EPYC).", "RPBE relaxations along the path, in VASP, 2 runs (4 atoms): 252 to 1,216 s each on 16 vCPUs (AMD EPYC)."]}